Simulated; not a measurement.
{"formula": "CoPtSi4", "space_group": "P4/mmm", "property": "orbital make-up of the electronic states", "method": {"name": "r²SCAN, with Löwdin's projections of the states", "program": "our DFT code", "known_error": "In our tests on 61 crystals, our DFT code and VASP agreed within 0.05 eV on a centre and 1 point on a share nine times in ten, but another choice of orbitals often changes a share by 10 to 60% of itself, and typically moves a centre by 0.1 eV, or by 0.3 for an early metal's d and 0.7 for a metal's p."}, "notes": ["Our DFT code projects the states on free atoms' orbitals, made orthogonal by Löwdin's method, and our own script averages over energy, so counts and shares are approximate.", "A shell's centre is the mean energy of the middle 80% of its filled states, over all its element's atoms, and its marks are the means around their 10% and 90% points. Its count includes its share of the bonds, so a formally empty shell has one too.", "Energies are from the Fermi level, and states are counted down to −12 eV, or −17 for Si 3p. A shell may have gaps between its marks, so its centre is a mean and needn't be a level. Weight in a distant band can pull a mark far out, and the centre too.", "Densities of states are of both spins, and are converged to about 5%, except beside narrow peaks and in dips. Those at the Fermi level are averaged over about 0.1 eV, so beside a steep edge they take in its tail.", "The rest of the states lies in shells that aren't named, such as most elements' outer s, or in no orbital, as between the atoms. Most metals' empty p shells aren't projected on, so their neighbours' counts and shares take in part of that weight.", "These states are calculated without spin–orbit coupling, which would split Pt 5d."], "structure": {"cell": {"a": 3.819, "c": 5.794}, "sites": [["Co", "1a", 0, 0, 0], ["Pt", "1d", 0.5, 0.5, 0.5], ["Si", "4i", 0, 0.5, 0.2257]], "relaxed_in": "r²SCAN", "starting_structure": "a guess, made by putting other elements into another crystal's structure, and relaxing or resizing it with learned potentials"}, "values": {"filled_shells": {"Co 3d": {"electrons_per_atom": 8.1, "centre_eV": -2.71, "lower_mark_eV": -4.9, "upper_mark_eV": -1.2}, "Pt 5d": {"electrons_per_atom": 8.9, "centre_eV": -5.37, "lower_mark_eV": -8.0, "upper_mark_eV": -2.9}, "Si 3p": {"electrons_per_atom": 2.7, "centre_eV": -5.02, "lower_mark_eV": -9.9, "upper_mark_eV": -1.2}}, "states_at_the_fermi_level_per_eV_per_atom": 0.2, "mean_states_per_eV_per_atom_in_ranges_from_the_fermi_level": {"−1.5 to 0 eV": 0.38, "−0.3 to 0 eV": 0.23, "0 to 0.3 eV": 0.18, "0 to 1.5 eV": 0.26}, "shares_at_the_fermi_level_percent": {"Si 3p": 50, "Co 3d": 21, "Pt 5d": 7, "the rest": 22}, "states_at_the_fermi_level_per_eV_per_atom_of_its_element": {"Co 3d": 0.25, "Pt 5d": 0.087, "Si 3p": 0.15}}, "ground_state": {"method": "r²SCAN", "program": "our DFT code", "energy_above_hull_meV_per_atom": 0, "magnetic_order": "none"}, "notes_on_the_results": {"notes": ["Within 1.5 eV of the Fermi level the density of states, per eV and atom and averaged over about 0.1 eV, is highest (0.65) at −1.45 eV. Within 1.5 eV of the Fermi level it is lowest (0.13) at +0.60 eV."]}, "run_times": {"this_property": ["Our DFT code, r²SCAN single point with density of states (6 atoms, 486 k-points, 3,468-point k-mesh for the density of states): 14 s on 4 vCPUs (AMD EPYC)."]}}